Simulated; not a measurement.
{"material": "P2₁/c La₂SiO₅(100) on I4/mmm Sr₂ZnN₂(110)", "family": "junctions of semiconductors and insulators", "design": {"substrate": "Sr2ZnN2", "film": "La2SiO5", "fit": 1}, "method": "One abrupt interface between two stoichiometric slabs in vacuum, at 0 K, with the film strained to the substrate. Indices are on the axes of each space group's standard setting. Each crystal was relaxed beforehand in r²SCAN+rVV10 in VASP. The learned potential PET-MAD ranked its faces and endings, and with D3 chose the arrangement, and but for magnetic metals and some other magnets set the film's thinning and inner displacements and each slab's far face, which DFT holds as they are. r²SCAN+rVV10 in our DFT code (PAW, 480 eV, dipole correction) relaxed up to 6 Å on each side of the interface, and the same atoms of each slab alone, for up to three pairs of endings. The values are those of the pair with the highest work of separation less the cost of its two cuts, which is the potential's less what the bare slabs gain in DFT. Band edges are those of the unstrained bulk crystals in HSE06, plus any spin–orbit shift from r²SCAN in VASP, lined up by the atoms' potentials in each slab's middle, and followed to the interface along any field there.", "check_against_measurements": {"summary": "The valence offsets were compared with published measurements on 103 pairs, whatever face was measured, and the conduction offsets on 40, many of them derived from measured gaps. They were 0.91 and 0.93 eV off (root mean square). Half of the valence offsets were within 0.38 eV, but 19 missed by over 1 eV, and the worst by 3.9 eV. Sorted afterwards, those with a face that is said to be made neutral by a partly filled plane, or with a warning of a field, did no better than predicting no change, and those with a gap of over 6 eV were about 1.2 eV off. The work and the dipole are unchecked. About a fifth of the library was added after this comparison: most of its magnets, ordered alloys and semimetals, every crystal of over 24 atoms, and those with Pr, Nd or a noble gas.", "properties": {"valence offset": {"bar": "missed, with a mean error in a change of 0.92 eV, against a bar of 0.35 and 1.76 for predicting no change", "least_change_taken_as_resolved": "0.95 eV"}, "conduction offset": {"bar": "missed, with a mean error in a change of 0.70 eV, against a bar of 0.35 and 1.42 for predicting no change", "least_change_taken_as_resolved": "0.95 eV"}}}, "known_limit": "Our DFT code often warns that a k-mesh, which is shifted off Γ, lacks the crystal's symmetry. For 107 bulk crystals with that warning, the HSE06 gaps were within 0.1 eV of VASP's. Its effect on the slabs is untested.", "warnings": ["Only those faces of La₂SiO₅ that have small cells were tried, so it may have one of lower energy.", "Nothing tests how far the two crystals would react in time, or whether this interface could be grown. Other faces, endings or oxygen contents can give very different values."], "substrate": {"formula": "Sr2ZnN2", "space_group": "I4/mmm", "lattice_lengths_A": [3.841, 3.841, 12.784], "face": "(110)", "cells_in_the_ending": 1, "outer_planes_before_relaxing": "Sr₂ZnN₂, Sr₂ZnN₂ at 2.7 Å", "on_the_relaxed_bare_face": "each element's outermost atom lies at a depth of 0.0 Å for Zn, 0.0 Å for Sr and 0.1 Å for N", "hse06_gap_eV": 1.62, "r2scan_rvv10_gap_without_spin_orbit_coupling_eV": 1.08, "spin_orbit_coupling_included": true, "bare_ionisation_energy_eV": 3.82, "bare_electron_affinity_eV": 2.2}, "film": {"formula": "La2SiO5", "space_group": "P2_1/c", "lattice_lengths_A": [9.279, 7.502, 7.012], "face": "(100)", "cells_in_the_ending": 1, "outer_planes_before_relaxing": "La₂O₂, O₂ at 0.4 Å, Si₂O₂ at 1.0 Å, O₄ at 2.6 Å", "on_the_relaxed_bare_face": "each element's outermost atom lies at a depth of 0.0 Å for O, 0.1 Å for La and 0.6 Å for Si", "note": "The lattice lengths are the unstrained crystal's, and the bare levels the strained film's.", "hse06_gap_eV": 6.24, "r2scan_rvv10_gap_without_spin_orbit_coupling_eV": 5.07, "spin_orbit_coupling_included": true, "bare_ionisation_energy_eV": 6.03, "bare_electron_affinity_eV": -0.21}, "fit": "2 cells of La₂SiO₅(100) on 3 of Sr₂ZnN₂(110), with [001] along [1-1-1], in 104.2 Å² and 327 atoms; the film is strained by +1.5% and −2.4% in the plane and +0.7% along its normal", "values": {"valence_offset_eV": -2.7, "conduction_offset_eV": 1.92, "work_of_separation_J_per_m2": 1.21, "shortest_distance_across_A": 2.49, "interface_dipole_eV": -0.49, "alignment": "straddling (type I), with the lower conduction edge in Sr₂ZnN₂ and the higher valence edge in Sr₂ZnN₂"}, "standard_errors": {}, "definitions": {"valence_offset_eV": "The film's valence edge less the substrate's.", "conduction_offset_eV": "The film's conduction edge less the substrate's.", "work_of_separation_J_per_m2": "The energy to part the interface into two relaxed slabs, with the film still strained.", "shortest_distance_across_A": "The shortest distance between an atom of the substrate and one of the film.", "interface_dipole_eV": "How far joining raises the film's levels against the substrate's, from where a common vacuum level puts them."}, "search": ["the learned potential PET-MAD, with D3's dispersion, relaxed 32 placings, and has a work of separation of 1.23 J/m² for this one", "Sr₂ZnN₂ ends, before relaxing and in one cell of its face, in Sr₂ZnN₂, Sr₂ZnN₂ at 2.7 Å", "La₂SiO₅ ends, before relaxing and in one cell of its face, in La₂O₂, O₂ at 0.4 Å, Si₂O₂ at 1.0 Å, O₄ at 2.6 Å"], "other_endings": [], "bonding": "shortest distance across 2.49 Å (La–N, the film's atom first); contacts within 1.17 times their covalent radii and 0.7 Å of both atoms' shortest: La–N 3.8 per nm² at 2.49–2.63 Å, O–Sr 8.6 per nm² at 2.50–2.93 Å, La–Zn 1.9 per nm² at 3.12 Å, Si–Sr 1.0 per nm² at 3.30 Å", "structure": {"cell_A": [[2.716, 6.392, 0.0], [-13.581, 6.392, 0.0], [0.0, 0.0, 64.0]], "symbols": "Sr Sr Zn N N Sr Sr Zn N N Sr Sr Zn N N Sr Sr Zn N N Sr Sr Zn N N Sr Sr Zn N N Sr Sr Zn N N Sr Sr Zn N N Sr Sr Zn N N Sr Sr Zn N N Sr Sr Zn N N Sr Sr Zn N N Sr Sr Zn N N Sr Sr Zn N N Sr Sr Zn N N Sr Sr Zn N N Sr Sr Zn N N Sr Sr Zn N N Sr Sr Zn N N Sr Sr Zn N N Sr Sr Zn N N Sr Sr Zn N N Sr Sr Zn N N Sr Sr Zn N N Sr Sr Zn N N Sr Sr Zn N N Sr Sr Zn N N O O La La O O Si Si O O O O O O La La La La O O O O O O Si Si O O La La O O O O La La O O Si Si O O O O O O La La La La O O O O O O Si Si O O La La O O O O La La O O Si Si O O O O O O La La La La O O O O O O Si Si O O La La O O O O La La O O Si Si O O O O O O La La La La O O O O O O Si Si O O La La O O O O La La O O Si Si O O O O O O La La La La O O O O O O Si Si O O La La O O O O La La O O Si Si O O O O O O La La La La O O O O O O Si Si O O La La O O", "substrate_atoms": 135, "positions_from_the_learned_potential_A": [[-8.15, 10.69, 7.73], [-5.43, 8.48, 7.73], [-8.15, 6.39, 7.67], [-8.15, 8.21, 7.78], [-8.16, 4.57, 7.78], [-8.15, 4.38, 10.41], [-8.15, 8.41, 10.41], [-5.43, 6.39, 10.37], [-5.43, 8.21, 10.37], [-8.15, 10.96, 10.38], [-8.15, 10.76, 13.11], [-5.43, 8.41, 13.11], [-2.72, 6.39, 13.11], [-8.15, 8.22, 13.11], [-8.15, 4.57, 13.11], [-8.15, 4.37, 15.82], [-8.15, 8.41, 15.82], [-5.43, 6.39, 15.82], [-5.43, 8.22, 15.82], [-8.15, 10.96, 15.82], [-8.15, 10.76, 18.54], [-5.43, 8.41, 18.54], [-8.15, 6.39, 18.54], [-8.15, 8.22, 18.54], [-8.15, 4.57, 18.54], [-8.15, 4.37, 21.26], [-8.15, 8.41, 21.26], [-5.43, 6.39, 21.26], [-5.43, 8.22, 21.26], [-8.15, 10.96, 21.26], [-8.15, 10.76, 23.97], [-5.43, 8.41, 23.97], [-8.15, 6.39, 23.97], [-8.15, 8.22, 23.97], [-8.15, 4.57, 23.97], [-8.14, 4.28, 26.6], [-8.19, 8.38, 26.62], [-5.44, 6.32, 26.71], [-5.52, 8.13, 26.73], [-8.15, 10.96, 26.67], [-7.98, 10.61, 29.32], [-5.62, 8.37, 29.5], [-8.21, 6.26, 29.26], [-8.47, 8.05, 29.58], [-8.07, 4.48, 29.05], [0.0, 4.3, 7.73], [-10.86, 8.48, 7.73], [2.71, 6.39, 7.67], [-0.0, 1.82, 7.78], [-10.88, 10.96, 7.78], [-10.87, 10.77, 10.41], [-0.0, 2.02, 10.41], [-10.87, 6.39, 10.37], [-10.87, 8.21, 10.37], [-0.01, 4.57, 10.38], [0.0, 4.37, 13.11], [-10.86, 8.41, 13.11], [-8.15, 6.39, 13.11], [0.0, 1.83, 13.11], [-10.86, 10.96, 13.11], [-10.86, 10.76, 15.82], [0.0, 2.02, 15.82], [-10.86, 6.39, 15.82], [-10.86, 8.22, 15.82], [0.0, 4.57, 15.82], [0.0, 4.37, 18.54], [-10.86, 8.41, 18.54], [0.0, 0.0, 18.54], [0.0, 1.83, 18.54], [-10.86, 10.96, 18.54], [-10.86, 10.76, 21.26], [0.0, 2.02, 21.26], [-10.86, 6.39, 21.26], [-10.86, 8.22, 21.26], [0.0, 4.57, 21.26], [0.0, 4.37, 23.97], [-10.86, 8.41, 23.97], [0.0, 0.0, 23.97], [0.0, 1.83, 23.97], [-10.86, 10.96, 23.97], [-10.84, 10.82, 26.62], [-0.01, 2.12, 26.62], [-10.86, 6.4, 26.69], [-10.85, 8.23, 26.64], [0.05, 4.61, 26.75], [0.08, 4.32, 29.74], [-10.99, 8.64, 29.22], [-13.38, 6.5, 29.18], [0.05, 1.88, 29.08], [-10.52, 11.1, 29.47], [-5.43, 4.3, 7.73], [-2.72, 2.09, 7.73], [-2.72, 6.39, 7.67], [-2.72, 8.21, 7.78], [-2.73, 4.57, 7.78], [-2.72, 4.38, 10.41], [-2.72, 8.41, 10.41], [-0.0, 6.39, 10.37], [-2.72, 1.82, 10.37], [-5.44, 4.57, 10.38], [-5.43, 4.37, 13.11], [-2.72, 2.02, 13.11], [2.72, 6.39, 13.11], [-2.72, 8.22, 13.11], [-2.72, 4.57, 13.11], [-2.72, 4.37, 15.82], [-2.72, 8.41, 15.82], [0.0, 6.39, 15.82], [-2.72, 1.83, 15.82], [-5.43, 4.57, 15.82], [-5.43, 4.37, 18.54], [-2.72, 2.02, 18.54], [-2.72, 6.39, 18.54], [-2.72, 8.22, 18.54], [-2.72, 4.57, 18.54], [-2.72, 4.37, 21.26], [-2.72, 8.41, 21.26], [0.0, 6.39, 21.26], [-2.72, 1.83, 21.26], [-5.43, 4.57, 21.26], [-5.43, 4.37, 23.97], [-2.72, 2.02, 23.97], [-2.72, 6.39, 23.97], [-2.72, 8.22, 23.97], [-2.72, 4.57, 23.97], [-2.69, 4.33, 26.76], [-2.71, 8.38, 26.71], [0.01, 6.42, 26.76], [-2.77, 1.84, 26.77], [-5.36, 4.5, 26.73], [-5.54, 4.36, 29.31], [-2.49, 1.88, 29.53], [-2.76, 6.38, 29.46], [-2.91, 8.21, 29.58], [-2.69, 4.55, 29.57], [-10.24, 8.21, 56.2], [-9.25, 11.49, 56.33], [-8.19, 7.08, 56.28], [-4.64, 9.22, 56.29], [-7.47, 9.28, 56.33], [-6.24, 4.82, 56.32], [-11.69, 8.65, 55.64], [-8.0, 10.7, 55.7], [-9.27, 5.12, 55.62], [-5.3, 7.06, 55.6], [-11.59, 8.31, 54.0], [-8.35, 10.57, 54.06], [-7.97, 7.05, 54.01], [-4.83, 9.38, 54.04], [-8.83, 4.86, 53.16], [-5.78, 7.27, 53.12], [-9.34, 8.64, 52.88], [-12.28, 6.18, 52.87], [-10.13, 6.5, 52.0], [-10.48, 10.54, 51.98], [-6.72, 5.2, 51.91], [-6.89, 9.17, 51.91], [-8.88, 8.52, 50.43], [-12.68, 6.48, 50.4], [-6.4, 4.84, 50.35], [-7.38, 9.16, 50.35], [-7.66, 10.66, 49.76], [-11.9, 8.85, 49.77], [-10.26, 6.77, 49.55], [-10.23, 10.6, 49.56], [-7.64, 5.14, 49.38], [-6.35, 8.42, 49.37], [-11.59, 5.64, 47.76], [-10.16, 8.75, 47.77], [-6.25, 10.4, 47.59], [-6.29, 6.57, 47.58], [-8.85, 6.51, 47.38], [-4.61, 8.32, 47.37], [-10.11, 12.33, 46.79], [-9.14, 8.01, 46.79], [-7.63, 8.65, 46.71], [-6.54, 4.3, 46.73], [-9.83, 11.99, 45.21], [-9.6, 7.99, 45.22], [-6.35, 10.64, 45.13], [-6.06, 6.65, 45.15], [-7.25, 8.57, 44.25], [-6.9, 4.58, 44.25], [-10.41, 5.9, 44.03], [-10.76, 9.89, 44.03], [-8.59, 10.22, 43.15], [-11.6, 7.82, 43.13], [-5.11, 8.87, 43.08], [-8.06, 6.47, 43.07], [-10.03, 5.82, 41.57], [-11.11, 10.17, 41.55], [-4.83, 8.53, 41.5], [-8.52, 6.46, 41.49], [-8.81, 7.96, 40.9], [-13.05, 6.15, 40.91], [-8.69, 10.46, 40.7], [-11.37, 7.9, 40.7], [-6.08, 8.83, 40.53], [-7.5, 5.72, 40.51], [-10.02, 9.34, 38.91], [-11.31, 6.05, 38.91], [-7.4, 7.7, 38.73], [-7.43, 3.87, 38.73], [-7.28, 10.2, 38.53], [-5.76, 5.62, 38.51], [-11.26, 9.63, 37.93], [-10.28, 5.31, 37.93], [-8.77, 5.95, 37.86], [-4.98, 7.99, 37.88], [-10.99, 9.26, 36.36], [-10.75, 5.31, 36.37], [-7.5, 7.93, 36.26], [-7.22, 3.96, 36.29], [-8.34, 5.85, 35.34], [-5.38, 8.31, 35.4], [-8.86, 9.6, 35.15], [-11.93, 7.17, 35.08], [-9.74, 7.44, 34.3], [-10.12, 11.43, 34.33], [-5.84, 6.19, 34.21], [-6.63, 10.34, 34.13], [-8.55, 9.45, 32.7], [-12.7, 7.33, 32.67], [-6.0, 5.77, 32.62], [-7.05, 10.17, 32.53], [-10.31, 5.14, 31.74], [-11.63, 9.49, 31.73], [-9.3, 7.38, 31.93], [-10.34, 11.49, 31.92], [-7.57, 6.0, 32.39], [-5.93, 9.25, 31.84], [-3.45, 5.02, 56.2], [-2.46, 8.3, 56.33], [-1.4, 3.89, 56.28], [2.16, 6.03, 56.29], [-0.68, 6.08, 56.33], [0.55, 1.63, 56.32], [-4.89, 5.45, 55.64], [-1.21, 7.51, 55.7], [-2.48, 1.93, 55.62], [1.49, 3.86, 55.6], [-4.8, 5.12, 54.0], [-1.56, 7.38, 54.06], [-1.18, 3.85, 54.01], [1.96, 6.18, 54.04], [-2.04, 1.66, 53.16], [1.01, 4.07, 53.12], [-2.55, 5.44, 52.88], [-5.49, 2.99, 52.87], [-3.34, 3.31, 52.0], [-3.69, 7.34, 51.98], [0.07, 2.01, 51.91], [-0.1, 5.97, 51.91], [-2.09, 5.32, 50.43], [-5.89, 3.28, 50.4], [0.39, 1.65, 50.35], [-0.59, 5.97, 50.35], [-0.87, 7.46, 49.76], [-5.11, 5.66, 49.77], [-3.47, 3.57, 49.55], [-3.44, 7.4, 49.56], [-0.85, 1.94, 49.38], [0.44, 5.23, 49.37], [-4.8, 2.45, 47.76], [-3.37, 5.55, 47.77], [0.54, 7.2, 47.59], [0.5, 3.38, 47.58], [-2.06, 3.31, 47.38], [-11.4, 11.52, 47.37], [-3.32, 9.13, 46.79], [-2.35, 4.81, 46.79], [-0.84, 5.46, 46.71], [0.25, 1.11, 46.73], [-3.04, 8.8, 45.21], [-2.81, 4.8, 45.22], [0.44, 7.44, 45.13], [0.73, 3.46, 45.15], [-0.46, 5.37, 44.25], [-0.11, 1.38, 44.25], [-3.62, 2.71, 44.03], [-3.97, 6.7, 44.03], [-1.8, 7.03, 43.15], [-4.81, 4.62, 43.13], [1.68, 5.67, 43.08], [-1.26, 3.28, 43.07], [-3.24, 2.62, 41.57], [-4.32, 6.97, 41.55], [1.96, 5.34, 41.5], [-1.73, 3.26, 41.49], [-2.02, 4.76, 40.9], [-6.26, 2.96, 40.91], [-1.9, 7.26, 40.7], [-4.58, 4.7, 40.7], [0.72, 5.63, 40.53], [-0.71, 2.53, 40.51], [-3.23, 6.14, 38.91], [-4.52, 2.85, 38.91], [-0.61, 4.5, 38.73], [-0.64, 0.68, 38.73], [-0.49, 7.0, 38.53], [-12.55, 8.82, 38.51], [-4.47, 6.43, 37.93], [-3.49, 2.11, 37.93], [-1.98, 2.76, 37.86], [1.81, 4.8, 37.88], [-4.15, 6.07, 36.38], [-3.94, 2.08, 36.37], [-0.73, 4.72, 36.3], [-0.42, 0.74, 36.28], [-1.55, 2.63, 35.38], [1.42, 5.05, 35.42], [-2.05, 6.39, 35.21], [-5.09, 4.0, 35.22], [-2.93, 4.27, 34.42], [-3.27, 8.3, 34.39], [0.64, 3.0, 34.15], [0.27, 6.92, 34.05], [-1.85, 6.32, 32.72], [-5.5, 4.18, 32.59], [0.63, 2.56, 32.54], [-0.32, 6.94, 32.5], [-3.44, 2.04, 31.98], [-4.96, 6.45, 31.56], [-2.89, 4.32, 32.01], [-3.36, 8.3, 32.02], [-0.74, 3.15, 31.92], [0.59, 6.17, 31.42]], "relaxed_positions_A": [[-8.15, 10.69, 7.73], [-5.43, 8.48, 7.73], [-8.15, 6.39, 7.67], [-8.15, 8.21, 7.78], [-8.16, 4.57, 7.78], [-8.15, 4.38, 10.41], [-8.15, 8.41, 10.41], [-5.43, 6.39, 10.37], [-5.43, 8.21, 10.37], [-8.15, 10.96, 10.38], [-8.15, 10.76, 13.11], [-5.43, 8.41, 13.11], [-2.72, 6.39, 13.11], [-8.15, 8.22, 13.11], [-8.15, 4.57, 13.11], [-8.15, 4.37, 15.82], [-8.15, 8.41, 15.82], [-5.43, 6.39, 15.82], [-5.43, 8.22, 15.82], [-8.15, 10.96, 15.82], [-8.15, 10.76, 18.54], [-5.43, 8.41, 18.54], [-8.15, 6.39, 18.54], [-8.15, 8.22, 18.54], [-8.15, 4.57, 18.54], [-8.15, 4.37, 21.26], [-8.15, 8.41, 21.26], [-5.43, 6.39, 21.26], [-5.43, 8.22, 21.26], [-8.15, 10.96, 21.26], [-8.15, 10.76, 23.97], [-5.43, 8.41, 23.97], [-8.15, 6.39, 23.97], [-8.15, 8.22, 23.97], [-8.15, 4.57, 23.97], [-8.14, 4.28, 26.6], [-8.19, 8.38, 26.64], [-5.44, 6.33, 26.71], [-5.51, 8.14, 26.72], [-8.15, 10.96, 26.65], [-7.98, 10.63, 29.32], [-5.62, 8.37, 29.52], [-8.21, 6.26, 29.25], [-8.46, 8.05, 29.55], [-8.07, 4.48, 29.05], [0.0, 4.3, 7.73], [-10.86, 8.48, 7.73], [2.71, 6.39, 7.67], [-0.0, 1.82, 7.78], [-10.88, 10.96, 7.78], [-10.87, 10.77, 10.41], [-0.0, 2.02, 10.41], [-10.87, 6.39, 10.37], [-10.87, 8.21, 10.37], [-0.01, 4.57, 10.38], [0.0, 4.37, 13.11], [-10.86, 8.41, 13.11], [-8.15, 6.39, 13.11], [0.0, 1.83, 13.11], [-10.86, 10.96, 13.11], [-10.86, 10.76, 15.82], [0.0, 2.02, 15.82], [-10.86, 6.39, 15.82], [-10.86, 8.22, 15.82], [0.0, 4.57, 15.82], [0.0, 4.37, 18.54], [-10.86, 8.41, 18.54], [0.0, 0.0, 18.54], [0.0, 1.83, 18.54], [-10.86, 10.96, 18.54], [-10.86, 10.76, 21.26], [0.0, 2.02, 21.26], [-10.86, 6.39, 21.26], [-10.86, 8.22, 21.26], [0.0, 4.57, 21.26], [0.0, 4.37, 23.97], [-10.86, 8.41, 23.97], [0.0, 0.0, 23.97], [0.0, 1.83, 23.97], [-10.86, 10.96, 23.97], [-10.84, 10.82, 26.64], [-0.01, 2.11, 26.62], [-10.86, 6.4, 26.69], [-10.84, 8.24, 26.64], [0.05, 4.61, 26.73], [0.09, 4.32, 29.78], [-10.98, 8.64, 29.23], [-13.38, 6.5, 29.18], [0.06, 1.87, 29.08], [-10.53, 11.1, 29.45], [-5.43, 4.3, 7.73], [-2.72, 2.09, 7.73], [-2.72, 6.39, 7.67], [-2.72, 8.21, 7.78], [-2.73, 4.57, 7.78], [-2.72, 4.38, 10.41], [-2.72, 8.41, 10.41], [-0.0, 6.39, 10.37], [-2.72, 1.82, 10.37], [-5.44, 4.57, 10.38], [-5.43, 4.37, 13.11], [-2.72, 2.02, 13.11], [2.72, 6.39, 13.11], [-2.72, 8.22, 13.11], [-2.72, 4.57, 13.11], [-2.72, 4.37, 15.82], [-2.72, 8.41, 15.82], [0.0, 6.39, 15.82], [-2.72, 1.83, 15.82], [-5.43, 4.57, 15.82], [-5.43, 4.37, 18.54], [-2.72, 2.02, 18.54], [-2.72, 6.39, 18.54], [-2.72, 8.22, 18.54], [-2.72, 4.57, 18.54], [-2.72, 4.37, 21.26], [-2.72, 8.41, 21.26], [0.0, 6.39, 21.26], [-2.72, 1.83, 21.26], [-5.43, 4.57, 21.26], [-5.43, 4.37, 23.97], [-2.72, 2.02, 23.97], [-2.72, 6.39, 23.97], [-2.72, 8.22, 23.97], [-2.72, 4.57, 23.97], [-2.69, 4.34, 26.78], [-2.71, 8.39, 26.74], [0.01, 6.42, 26.76], [-2.76, 1.85, 26.76], [-5.36, 4.51, 26.71], [-5.54, 4.37, 29.34], [-2.48, 1.88, 29.56], [-2.75, 6.39, 29.46], [-2.91, 8.21, 29.56], [-2.69, 4.56, 29.56], [-10.25, 8.21, 56.22], [-9.25, 11.49, 56.35], [-8.2, 7.08, 56.3], [-4.64, 9.22, 56.32], [-7.48, 9.28, 56.35], [-6.24, 4.82, 56.34], [-11.69, 8.64, 55.66], [-8.0, 10.7, 55.72], [-9.28, 5.12, 55.64], [-5.3, 7.06, 55.63], [-11.59, 8.31, 54.02], [-8.35, 10.57, 54.08], [-7.98, 7.04, 54.04], [-4.83, 9.37, 54.06], [-8.83, 4.86, 53.18], [-5.78, 7.27, 53.14], [-9.34, 8.64, 52.9], [-12.28, 6.18, 52.89], [-10.14, 6.5, 52.03], [-10.48, 10.53, 52.0], [-6.72, 5.2, 51.94], [-6.9, 9.16, 51.93], [-8.89, 8.51, 50.45], [-12.69, 6.48, 50.43], [-6.41, 4.84, 50.38], [-7.38, 9.16, 50.37], [-7.66, 10.66, 49.78], [-11.91, 8.85, 49.79], [-10.26, 6.76, 49.58], [-10.23, 10.59, 49.58], [-7.65, 5.14, 49.4], [-6.35, 8.42, 49.39], [-11.59, 5.64, 47.79], [-10.17, 8.75, 47.79], [-6.26, 10.4, 47.61], [-6.29, 6.57, 47.61], [-8.86, 6.51, 47.41], [-4.62, 8.32, 47.39], [-10.12, 12.33, 46.81], [-9.14, 8.01, 46.81], [-7.63, 8.65, 46.74], [-6.55, 4.3, 46.76], [-9.84, 11.99, 45.23], [-9.61, 7.99, 45.24], [-6.36, 10.64, 45.16], [-6.07, 6.65, 45.17], [-7.25, 8.56, 44.28], [-6.91, 4.57, 44.27], [-10.41, 5.9, 44.06], [-10.76, 9.89, 44.06], [-8.59, 10.22, 43.17], [-11.6, 7.81, 43.15], [-5.11, 8.87, 43.1], [-8.06, 6.47, 43.09], [-10.04, 5.81, 41.59], [-11.12, 10.17, 41.57], [-4.84, 8.53, 41.52], [-8.53, 6.46, 41.52], [-8.81, 7.96, 40.92], [-13.06, 6.15, 40.93], [-8.69, 10.45, 40.72], [-11.38, 7.89, 40.72], [-6.08, 8.83, 40.55], [-7.5, 5.72, 40.53], [-10.02, 9.33, 38.93], [-11.32, 6.04, 38.94], [-7.4, 7.7, 38.75], [-7.44, 3.87, 38.75], [-7.29, 10.2, 38.55], [-5.76, 5.62, 38.54], [-11.26, 9.63, 37.95], [-10.29, 5.31, 37.96], [-8.78, 5.95, 37.88], [-4.98, 7.99, 37.9], [-10.99, 9.25, 36.38], [-10.76, 5.3, 36.38], [-7.52, 7.93, 36.26], [-7.21, 3.96, 36.3], [-8.36, 5.85, 35.37], [-5.37, 8.3, 35.43], [-8.87, 9.6, 35.16], [-11.93, 7.18, 35.1], [-9.74, 7.44, 34.31], [-10.13, 11.43, 34.33], [-5.83, 6.18, 34.21], [-6.63, 10.33, 34.14], [-8.55, 9.45, 32.7], [-12.69, 7.33, 32.67], [-6.01, 5.77, 32.62], [-7.05, 10.17, 32.54], [-10.31, 5.14, 31.74], [-11.66, 9.5, 31.73], [-9.31, 7.37, 31.95], [-10.35, 11.48, 31.94], [-7.58, 6.01, 32.38], [-5.93, 9.26, 31.83], [-3.46, 5.01, 56.22], [-2.46, 8.29, 56.35], [-1.41, 3.89, 56.3], [2.15, 6.02, 56.32], [-0.69, 6.08, 56.35], [0.55, 1.63, 56.34], [-4.9, 5.45, 55.66], [-1.21, 7.5, 55.72], [-2.49, 1.93, 55.64], [1.49, 3.86, 55.63], [-4.8, 5.12, 54.02], [-1.56, 7.37, 54.08], [-1.18, 3.85, 54.04], [1.96, 6.18, 54.06], [-2.04, 1.66, 53.18], [1.01, 4.07, 53.14], [-2.55, 5.44, 52.9], [-5.49, 2.99, 52.89], [-3.35, 3.3, 52.03], [-3.69, 7.34, 52.0], [0.07, 2.01, 51.94], [-0.11, 5.97, 51.93], [-2.1, 5.32, 50.45], [-5.9, 3.28, 50.43], [0.38, 1.64, 50.38], [-0.59, 5.96, 50.37], [-0.87, 7.46, 49.78], [-5.12, 5.65, 49.79], [-3.47, 3.57, 49.58], [-3.44, 7.4, 49.58], [-0.86, 1.94, 49.4], [0.44, 5.23, 49.39], [-4.8, 2.45, 47.79], [-3.38, 5.55, 47.79], [0.53, 7.2, 47.61], [0.5, 3.37, 47.61], [-2.07, 3.31, 47.41], [-11.41, 11.52, 47.39], [-3.33, 9.13, 46.81], [-2.35, 4.81, 46.81], [-0.84, 5.45, 46.74], [0.24, 1.1, 46.76], [-3.04, 8.79, 45.23], [-2.82, 4.8, 45.24], [0.43, 7.44, 45.16], [0.72, 3.46, 45.17], [-0.46, 5.37, 44.28], [-0.12, 1.38, 44.27], [-3.62, 2.7, 44.06], [-3.97, 6.69, 44.06], [-1.8, 7.03, 43.17], [-4.81, 4.62, 43.15], [1.68, 5.67, 43.1], [-1.27, 3.28, 43.09], [-3.25, 2.62, 41.59], [-4.33, 6.97, 41.57], [1.95, 5.34, 41.52], [-1.74, 3.26, 41.52], [-2.02, 4.76, 40.92], [-6.27, 2.95, 40.93], [-1.9, 7.26, 40.72], [-4.59, 4.7, 40.72], [0.71, 5.63, 40.55], [-0.71, 2.53, 40.53], [-3.23, 6.14, 38.93], [-4.53, 2.85, 38.94], [-0.61, 4.5, 38.75], [-0.65, 0.67, 38.75], [-0.5, 7.0, 38.55], [-12.55, 8.82, 38.54], [-4.47, 6.43, 37.95], [-3.5, 2.11, 37.96], [-1.99, 2.75, 37.88], [1.81, 4.8, 37.9], [-4.16, 6.07, 36.4], [-3.95, 2.08, 36.38], [-0.74, 4.72, 36.31], [-0.42, 0.74, 36.29], [-1.56, 2.62, 35.4], [1.41, 5.04, 35.45], [-2.06, 6.39, 35.23], [-5.09, 4.0, 35.23], [-2.92, 4.27, 34.42], [-3.28, 8.31, 34.4], [0.63, 3.0, 34.17], [0.27, 6.92, 34.07], [-1.85, 6.32, 32.73], [-5.5, 4.19, 32.58], [0.62, 2.55, 32.55], [-0.32, 6.94, 32.53], [-3.46, 2.04, 31.99], [-4.97, 6.45, 31.56], [-2.9, 4.32, 32.02], [-3.37, 8.3, 32.04], [-0.76, 3.13, 31.93], [0.59, 6.18, 31.43]], "largest_force_eV_per_A": 0.068}, "run_times": ["structure search with the learned potential PET-MAD and D3 (327 atoms): 671 s on 16 vCPUs (Intel Xeon).", "r²SCAN+rVV10 potentials and edges of a bulk crystal in our DFT code, 2 runs (5 to 32 atoms): 4 to 19 s each on 16 vCPUs (AMD EPYC, Intel Xeon).", "HSE06 band edges of a bulk crystal in our DFT code (5 atoms): 6 s on 16 vCPUs (AMD EPYC).", "HSE06 band edges of a bulk crystal in our DFT code (32 atoms): 12 s on 60 vCPUs (AMD EPYC).", "r²SCAN+rVV10 relaxation of a slab in our DFT code, 3 runs (135 to 327 atoms): 142 to 1,972 s each on 16 vCPUs (AMD EPYC).", "r²SCAN+rVV10 single point of a slab in our DFT code (327 atoms): 549 s on 60 vCPUs (Intel Xeon).", "r²SCAN+rVV10 single point of a slab in our DFT code, 2 runs (135 to 192 atoms): 151 to 167 s each on 16 vCPUs (AMD EPYC)."]}